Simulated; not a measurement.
{"property": "energy of a planar fault in a random alloy", "host": "Mo", "host_structure": "bcc", "alloy": "Mo(1−x)Ti(x) at x = 0.25", "fault": "midpoint of the slip by 1/2[1 -1 1] on (1 1 0)", "series": ["The midpoint of the slip by 1/2[1 -1 1] on (1 1 0) in bcc Mo(1−x)Ti(x)"], "definition": "The energy is the excess over the same cell before it slips, for each unit of area. The midpoint lies at or near the top of the slip's barrier. It's the mean over six planes, each slipped in turn, with no atoms changing places, and so with no segregation. The alloy is taken as random, in the host's structure, and needn't be stable so.", "method": "r²SCAN, with plane waves and PAW, in a leaning periodic cell of 72 atoms with no vacuum, and one fault in its 13 Å. The cell is a special quasirandom one of our own making, with as many guests in each plane, annealed so that their pairs, and the changes in those on slipping, are near a random alloy's. Its volume and atoms were relaxed. After each slip the atoms and the cell's height relaxed again, with each atomic plane's centre held sideways. The plane waves faded out smoothly about a cutoff of 450 eV, with Gaussian smearing of 0.2 eV, and energies are taken to zero width. It was relaxed on 3×3×2 k-points, and its energy is on 6×5×4. The DFT code's search for lower electronic states ran on each final structure, on the coarser mesh, and included magnetic ones. PBEsol and RPBE repeated every slip as single points on r²SCAN's structures, at 330 and 330 eV. The structures were scaled by 0.993 for PBEsol and 1.008 for RPBE, which brings the pure host to that functional's own volume. There is no spin–orbit coupling, and no vibration or temperature. r²SCAN took 3 such cells, from different seeds, and the energy is their mean. The other methods took the first alone, and add r²SCAN's change from that to the mean. The details below are the first's.", "known_errors": "The energy of slip hasn't been checked against measurements. Denser k-meshes moved three metallic alloys' energies by about 2 mJ/m² or less, which is up to a third of a small one. Six pure metals in this short cell were within 3 mJ/m² of their own records, which is 16% for Ag. Dilute cells from different seeds can be alike, and then understate the error. ", "fault_energy_mJ_per_m2": {"r2SCAN": 1315, "PBEsol": 1317, "RPBE": 1187}, "agreement": "The methods agree on the sign. They span 130, or 10% of their mean size.", "by_cell_r2SCAN_mJ_per_m2": [1318, 1320, 1305], "by_slip_mJ_per_m2": {"r2SCAN": [1311, 1325, 1324, 1321, 1311, 1318], "PBEsol": [1312, 1325, 1326, 1327, 1318, 1316], "RPBE": [1185, 1197, 1197, 1195, 1184, 1187]}, "standard_deviation_of_single_slips_r2SCAN_mJ_per_m2": 6.2, "at_the_fault_r2SCAN": {"on_the_coarser_mesh_mJ_per_m2": 1315, "expansion_along_the_normal_ang": 0.19, "bonds_across_a_plane": {"Mo–Mo": {"count": 13.5, "mean_ang": 2.771}, "Mo–Ti": {"count": 9.0, "mean_ang": 2.767}, "Ti–Ti": {"count": 1.5, "mean_ang": 2.797}}}, "before_the_slip_r2SCAN": {"a_ang": 3.154, "a_over_the_host's": 1.001, "bonds_in_the_cell": {"Mo–Mo": {"count": 161.0, "mean_ang": 2.721}, "Mo–Ti": {"count": 110.0, "mean_ang": 2.738}, "Ti–Ti": {"count": 17.0, "mean_ang": 2.801}}, "cell_ang": [[7.284, -5.15, 0.0], [1.821, 10.3, 0.0], [0.0, 0.0, 13.381]], "atoms_ang": ["Mo 0.972 1.290 1.073", "Ti 7.274 -1.351 1.124", "Mo 3.653 1.290 1.134", "Mo 2.763 3.880 1.100", "Mo 6.372 1.269 1.102", "Mo 5.471 3.874 1.124", "Mo 1.816 6.419 1.112", "Mo 8.170 3.800 1.104", "Mo 4.536 6.444 1.107", "Ti 1.796 -1.260 1.173", "Ti 5.497 -3.876 1.120", "Mo 4.537 -1.282 1.109", "Ti -0.005 0.008 3.297", "Mo 6.361 -2.541 3.408", "Mo 2.756 -0.038 3.385", "Ti 1.835 2.542 3.305", "Mo 5.455 -0.001 3.351", "Mo 4.575 2.559 3.305", "Ti 0.924 5.190 3.341", "Mo 7.273 2.619 3.347", "Mo 3.664 5.136 3.356", "Mo 2.722 7.680 3.379", "Mo 6.341 5.149 3.343", "Mo 3.643 -2.563 3.317", "Ti 0.872 1.300 5.636", "Mo 7.297 -1.288 5.567", "Ti 3.671 1.308 5.561", "Mo 2.696 3.894 5.574", "Mo 6.421 1.240 5.565", "Ti 5.449 3.820 5.563", "Mo 1.827 6.486 5.580", "Mo 8.198 3.910 5.588", "Mo 4.568 6.464 5.595", "Mo 1.824 -1.273 5.561", "Mo 5.431 -3.859 5.557", "Mo 4.560 -1.293 5.600", "Mo -0.016 -0.015 7.830", "Mo 6.367 -2.569 7.798", "Mo 2.725 -0.006 7.796", "Mo 1.838 2.558 7.828", "Mo 5.474 0.025 7.793", "Mo 4.546 2.582 7.824", "Ti 0.951 5.121 7.803", "Ti 7.261 2.589 7.791", "Mo 3.656 5.145 7.787", "Mo 2.725 7.708 7.783", "Ti 6.344 5.223 7.828", "Mo 3.613 -2.546 7.810", "Mo 0.928 1.298 10.034", "Ti 7.319 -1.323 10.052", "Mo 3.656 1.310 10.027", "Mo 2.753 3.863 10.029", "Mo 6.369 1.264 10.034", "Mo 5.472 3.860 10.035", "Mo 1.808 6.435 10.025", "Mo 8.157 3.874 10.021", "Mo 4.551 6.452 10.027", "Ti 1.751 -1.259 9.995", "Mo 5.477 -3.853 10.068", "Ti 4.532 -1.270 10.041", "Ti -0.034 0.017 12.287", "Mo 6.327 -2.567 12.224", "Ti 2.816 0.006 12.232", "Mo 1.797 2.574 12.275", "Mo 5.519 -0.015 12.276", "Mo 4.557 2.568 12.256", "Mo 0.930 5.155 12.264", "Mo 7.261 2.588 12.274", "Mo 3.657 5.112 12.269", "Ti 2.716 7.653 12.263", "Mo 6.331 5.147 12.259", "Mo 3.635 -2.594 12.307"]}, "run_times": ["r²SCAN relaxation of the perfect crystal, in the DFT code (1 atoms): 13 s on 8 vCPUs (AMD EPYC).", "r²SCAN relaxation and single point of the perfect alloy, in the DFT code, 3 runs (72 atoms): 848 to 1,026 s each on 16 vCPUs (AMD EPYC).", "r²SCAN relaxation and single point of the alloy, slipped on one plane, in the DFT code, 18 runs (72 atoms): 628 to 779 s each on 16 vCPUs (AMD EPYC).", "PBEsol search for the perfect crystal's volume, in the DFT code (1 atoms): 5 s on 8 vCPUs (AMD EPYC).", "PBEsol single points on r²SCAN's structures, in the DFT code, 7 runs (72 atoms): 183 to 226 s each on 16 vCPUs (AMD EPYC).", "RPBE search for the perfect crystal's volume, in the DFT code (1 atoms): 6 s on 8 vCPUs (AMD EPYC).", "RPBE single points on r²SCAN's structures, in the DFT code, 7 runs (72 atoms): 201 to 311 s each on 16 vCPUs (AMD EPYC)."]}